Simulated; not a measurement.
{"formula": "Ca2MoN3", "space_group": "P-1", "property": "phonon spectrum", "method": {"name": "harmonic phonons by finite displacements in r²SCAN", "program": "The DFT code for the forces and phonopy 4.13 for the interpolation, with our own scripts for the force constants and sums", "known_error": "In our tests of r²SCAN on insulators without moments, the highest optical frequency at Γ, without any longitudinal shift, was typically 1.3% from the measured one (91 crystals) and the entropy at 298 K 1.2% (62), with nine in ten within about 6 and 4%, but one soft polar mode was 30% too low."}, "notes": ["The force constants are from frozen waves at 8 distinct wavevectors, on a superlattice that is at least 11 Å across.", "The LO–TO splitting is from Born charges and ε∞ found by perturbation theory with r²SCAN.", "The optical frequencies at Γ are without the shift of the longitudinal modes.", "The sums over the modes are given whether or not the crystal survives to each temperature, and leave out anharmonicity and thermal expansion.", "An instability between the calculated wavevectors could be missed, as could a weak one to a uniform strain.", "The Debye temperature is that of a Debye spectrum with the same mean frequency, and can lie far from the usual one, which rests on the sound waves.", "The dispersion's lines are in the reciprocal axes of the conventional cell, and run from Γ up to the wave that doubles the primitive cell. A point with * is interpolated, which is least sure for the lowest branches, and can make a real mode imaginary. At ζ = 0 the longitudinal modes have their shift for that direction.", "Wavevectors q are in the reciprocal axes of the conventional cell.", "The remaining notes are on the crystal's structure and ground state.", "The gap in r²SCAN is typically 20 to 30% too narrow, by our tests."], "caution": "The crystal's structure or ground state is in some doubt; see the notes after the results.", "structure": {"cell": {"a": 5.768, "b": 5.921, "c": 6.493, "alpha": 72.14, "beta": 67.89, "gamma": 63.08}, "sites": [["Ca", "2i", 0.0857, 0.1948, 0.1894], ["Ca", "2i", 0.3467, 0.5578, 0.2895], ["Mo", "2i", 0.3452, 0.0625, 0.6983], ["N", "2i", 0.0759, 0.3751, 0.7604], ["N", "2i", 0.3121, 0.8823, 0.4941], ["N", "2i", 0.4267, 0.8179, 0.9359]], "relaxed_in": "r²SCAN", "starting_structure": "a guess, made by putting other elements into another crystal's structure, and relaxing or resizing it with learned potentials"}, "values": {"has_imaginary_modes": false, "highest_frequency_cm-1": 917, "optical_frequencies_at_gamma_cm-1": [115, 118, 126, 156, 158, 189, 201, 202, 208, 209, 214, 214, 238, 242, 248, 254, 275, 282, 321, 324, 336, 371, 390, 397, 434, 438, 537, 665, 673, 758, 776, 863, 900], "highest_longitudinal_frequency_at_gamma_cm-1": 916, "frequencies_at_zone_boundary_cm-1": {"q = (1/2, 1/2, 0)": [51, 87, 104, 116, 121, 147, 155, 166, 169, 182, 187, 189, 197, 203, 231, 245, 248, 259, 277, 286, 286, 308, 327, 358, 369, 401, 406, 422, 429, 539, 659, 690, 763, 799, 885, 895], "q = (0, 0, 1/2)": [64, 86, 87, 100, 142, 148, 162, 176, 177, 186, 189, 197, 202, 220, 224, 226, 238, 256, 259, 282, 306, 322, 327, 331, 369, 389, 402, 416, 453, 535, 667, 674, 758, 790, 894, 914], "q = (1/2, 0, 0)": [77, 89, 98, 118, 129, 142, 155, 157, 177, 180, 186, 209, 212, 217, 219, 226, 239, 246, 262, 267, 290, 298, 337, 362, 375, 389, 400, 434, 444, 538, 650, 695, 788, 828, 868, 895], "q = (1/2, 0, 1/2)": [80, 98, 103, 104, 134, 144, 153, 155, 161, 182, 184, 197, 207, 210, 226, 234, 240, 262, 266, 271, 293, 331, 343, 350, 368, 389, 394, 430, 438, 539, 657, 692, 788, 809, 876, 902], "q = (0, 1/2, 0)": [82, 89, 120, 125, 128, 156, 160, 167, 176, 181, 192, 199, 214, 216, 218, 228, 233, 247, 249, 271, 293, 293, 323, 371, 372, 378, 403, 425, 435, 537, 665, 677, 795, 834, 882, 908], "q = (0, 1/2, 1/2)": [88, 96, 111, 122, 142, 143, 150, 160, 172, 175, 178, 206, 209, 214, 225, 230, 239, 244, 256, 268, 297, 319, 335, 359, 364, 390, 401, 403, 429, 537, 671, 682, 774, 837, 862, 911], "q = (1/2, 1/2, 1/2)": [89, 94, 108, 112, 125, 143, 146, 161, 168, 177, 183, 189, 192, 207, 228, 235, 239, 259, 273, 281, 308, 312, 325, 362, 380, 390, 412, 423, 435, 539, 668, 699, 768, 770, 868, 905]}, "dispersion_cm-1": {"(ζ, 0, 0)": {"ζ = 0": [0, 0, 0, 115, 118, 133, 156, 158, 189, 201, 202, 209, 214, 214, 237, 242, 245, 254, 267, 275, 294, 321, 324, 348, 371, 397, 400, 434, 438, 537, 673, 678, 776, 801, 877, 900], "ζ = 1/4*": [49, 52, 96, 111, 130, 140, 147, 164, 174, 187, 191, 203, 209, 218, 228, 234, 244, 259, 263, 270, 297, 308, 331, 353, 371, 394, 403, 430, 444, 537, 659, 689, 781, 814, 873, 899], "ζ = 1/2": [77, 89, 98, 118, 129, 142, 155, 157, 177, 180, 186, 209, 212, 217, 219, 226, 239, 246, 262, 267, 290, 298, 337, 362, 375, 389, 400, 434, 444, 538, 650, 695, 788, 828, 868, 895]}, "(0, ζ, 0)": {"ζ = 0": [0, 0, 0, 115, 118, 127, 158, 158, 189, 201, 202, 209, 211, 214, 218, 242, 248, 254, 273, 275, 305, 323, 324, 336, 371, 397, 398, 434, 438, 537, 666, 673, 776, 861, 883, 900], "ζ = 1/4*": [49, 54, 103, 116, 126, 145, 148, 162, 176, 193, 200, 207, 211, 213, 224, 235, 240, 243, 264, 279, 294, 301, 326, 355, 382, 387, 401, 431, 433, 537, 665, 676, 782, 852, 880, 906], "ζ = 1/2": [82, 89, 120, 125, 128, 156, 160, 167, 176, 181, 192, 199, 214, 216, 218, 228, 233, 247, 249, 271, 293, 293, 323, 371, 372, 378, 403, 425, 435, 537, 665, 677, 795, 834, 882, 908]}, "(0, 0, ζ)": {"ζ = 0": [0, 0, 0, 115, 118, 139, 156, 158, 201, 202, 205, 209, 210, 214, 218, 240, 242, 254, 272, 275, 286, 324, 327, 337, 371, 396, 397, 434, 446, 537, 665, 673, 763, 776, 900, 914], "ζ = 1/4*": [31, 48, 89, 104, 123, 145, 153, 171, 180, 189, 198, 209, 213, 219, 225, 233, 236, 252, 265, 283, 301, 317, 327, 332, 371, 385, 410, 423, 450, 536, 666, 673, 759, 784, 896, 915], "ζ = 1/2": [64, 86, 87, 100, 142, 148, 162, 176, 177, 186, 189, 197, 202, 220, 224, 226, 238, 256, 259, 282, 306, 322, 327, 331, 369, 389, 402, 416, 453, 535, 667, 674, 758, 790, 894, 914]}}, "density_of_states": {"bin_width_cm-1": 50, "percent_of_modes": [1, 5, 12, 15, 15, 10, 7, 8, 8, 0, 3, 0, 0, 5, 0, 4, 2, 3, 2]}, "mean_frequency_cm-1": 338, "mean_frequency_by_element_cm-1": {"Ca": 198, "Mo": 269, "N": 455}, "debye_temperature_of_the_mean_frequency_K": 649, "widest_gap_cm-1": 111, "branch_groups": [{"branches": 29, "range_cm-1": [0, 453], "kinetic_energy_percent": {"Ca": 41, "N": 41, "Mo": 18}}, {"branches": 1, "range_cm-1": [535, 539], "kinetic_energy_percent": {"N": 86, "Mo": 13}}, {"branches": 2, "range_cm-1": [650, 709], "kinetic_energy_percent": {"N": 88, "Mo": 12}}, {"branches": 4, "range_cm-1": [755, 917], "kinetic_energy_percent": {"N": 90}}], "zero_point_energy_meV_per_atom": 62.9, "vibrational_free_energy_meV_per_atom": {"50 K": 63, "100 K": 61, "200 K": 51, "298 K": 33, "600 K": -60, "1000 K": -238}, "vibrational_entropy_J_per_K_mol_atoms": {"50 K": 1.2, "100 K": 5.3, "200 K": 14.2, "298 K": 21.3, "600 K": 36.5, "1000 K": 48.6}, "isochoric_heat_capacity_J_per_K_mol_atoms": {"50 K": 3.1, "100 K": 9.1, "200 K": 16.3, "298 K": 19.6, "600 K": 23.2, "1000 K": 24.3}, "isochoric_specific_heat_at_298_K_J_per_g_K": 0.539, "mean_on_site_force_constant_N_per_m": {"Ca": 105, "Mo": 644, "N": 220}, "rms_displacement_along_one_axis_at_298_K_Å": {"Ca": 0.091, "Mo": 0.067, "N": 0.1}, "rms_displacement_along_one_axis_at_0_K_Å": {"Ca": 0.05, "Mo": 0.033, "N": 0.062}, "rms_displacement_by_axis_at_298_K_Å": {"Ca": {"a": 0.099, "b": 0.084, "c": 0.089}, "Mo": {"a": 0.072, "b": 0.064, "c": 0.068}, "N": {"a": 0.105, "b": 0.094, "c": 0.102}}}, "ground_state": {"method": "r²SCAN", "program": "dft", "energy_above_hull_meV_per_atom": 68, "magnetic_order": "none"}, "notes_on_the_results": {"notes": ["The zone's boundary is listed only where a wave doubles the cell. The softest mode there has 42% of its kinetic energy on Mo, 32% on N and 27% on Ca, and moves the atoms mostly along c. N moves furthest.", "The remaining notes are on the crystal's structure and ground state.", "Learned potentials relaxed some other structures of this formula and put them higher, and DFT didn't calculate them, so one may still be lower."]}, "run_times": {"this_property": ["r²SCAN single point, 163 runs: from 6 s (12 atoms, 192 k-points) to 58 s (24 atoms, 96 k-points) on 16 vCPUs, summing to 57 min.", "r²SCAN DFPT permittivity and Born charges with their ground state (12 atoms, 144 k-points, further k-points of its own for the field's response): 32 s on 16 vCPUs (AMD EPYC).", "phonopy, phonon spectrum and thermal properties from given force constants (12 atoms): 5 s on 4 vCPUs (AMD EPYC).", "phonopy, phonon density of states from given force constants (12 atoms): 8 s on 4 vCPUs (Intel Xeon).", "phonopy, phonon dispersion from given force constants (12 atoms): 2 s on 4 vCPUs (Intel Xeon).", "Together these used 15 vCPU-hours."]}}